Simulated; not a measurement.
{"subject": "A substitution in water: the Si–O bond of SiF₃–OH, attacked in water by H₃O⁺ (hydrolysis), with 3 further water molecules", "context": "The molecule can be a dissolved product of etching. The etchant is met in acid baths. Clusters and etchants are crossed systematically, so this needn't be a workable etch, and one step's rate isn't a film's etch rate.", "cluster_smiles": "F[Si:1](F)(F)[OH:2]", "etchant_smiles": "[OH3+:3]", "numbered_atoms": "1 is the centre, 2 leaves it, and 3 or an atom like it attacks. Protons on N, O, S and halogens are free to move, so the names are of the starting forms.", "total_charge": 1, "method": {"search": "A learned potential (OrbMol-v2), with a correction for the solvent that we fitted to DFT, searched at random for the complexes, intermediates and saddles, with protons passing directly or by way of the other molecules. It kept only paths on which the named etchant breaks the named bond, though a water may bind the centre too, and which leave the cluster's other bonds whole. So an attack by another of the molecules, on another bond or on a capping group may be faster. Most of that search ran on a quicker network that we taught to copy the potential, which then refined the lowest. All structures are closed shells, so no path by way of radicals, or of the solid's own electrons and holes, was searched.", "structures_and_vibrations": "B3LYP-D4 in PySCF, in a C-PCM continuum of water with SMD's radii (but at least 2 Å for metals), then converged the lowest candidates, followed each saddle downhill to both its ends by relaxations in short steps, and gave the vibrations, by differences of its forces. Its basis is def2-SVP on H to F, and def2-TZVP on heavier atoms without the main groups' f functions, with diffuse functions on N, chalcogens and halogens. Every structure, vibration and energy here is from DFT or beyond. ", "energies": "Final energies are single points by PySCF, in the def2-TZVPD basis with density fitting, in SMD's continuum of water at 25 °C, with SMD18's radii for Br and I and at least 2 Å for each metal. Elements past Kr have def2's scalar-relativistic core potentials, and there is no other relativity, no spin–orbit coupling and no counterpoise correction. The second continuum is C-PCM, with 1.2 times the van der Waals radii (1.32 Å for H, and at least 2.4 Å for metals) and no surface tensions. The values in a vacuum are on the same structures. There most ions with two or more negative charges don't bind their last electrons, which only the basis holds in. CCSD(T) is a composite estimate of its basis limit in a vacuum, with ωB97M-V's solvation energy added: Hartree–Fock in quadruple zeta, MP2's correlation extrapolated from triple and quadruple zeta (both by PySCF), and Psi4's DLPNO-CCSD(T) less its local MP2 in triple zeta, with its normal cut-offs, but for a tight one on pairs and looser ones on triples. The bases are jun-cc-pV(n+d)Z for H, B to F and Al to Cl, cc-pwCVnZ for the d block, and aug-cc-pwCVnZ less its highest diffuse shell for the heavier p block, with core potentials from Cu on. The d block's outer cores and the heavier p block's d shells are correlated, and other cores are frozen. On 14 small reactions of ours, the local approximation was 0.014 eV (0.6% of their mean size) from canonical CCSD(T) on average, and at most 0.04 eV (3%), and bound every complex a little too weakly.", "charges_and_bond_orders": "Charges, Wiberg's bond orders (both in intrinsic atomic orbitals) and frontier levels are ωB97M-V's in SMD. Atoms are numbered by their lines in that point's own structure, and angles are in degrees.", "free_energies": "A free energy adds to each method's energy the zero-point and thermal terms of a rigid rotor and harmonic oscillator, with Grimme's free-rotor entropy for soft modes, at 1 mol/L. Each state is the lowest arrangement that was found for it, with no symmetry number or entropy of conformers, so values are for one bond. Changes of conformer and of hydrogen bonds, the moves of protons away from an intermediate's centre or within the reactants' and products' complexes, and a metal's uptake of water are all taken to be fast.", "barriers_and_rates": "The barrier is the largest rise in free energy along the path, from the separate reactants, their complex, or any intermediate that is reached before that rise's top. B3LYP-D4, with estimated thermal terms, judges which minima off the path are so reached. But where such a minimum seemed deep enough to raise the barrier, and its way in lay within about 30 kJ/mol of that top, ωB97M-V at 25 °C settles it for all methods. Every method's barrier is along the path that is lowest by ωB97M-V, which needn't be its own lowest. Rates are Eyring's, with no tunnelling or recrossing. The continuum is that of pure water at 25 °C at every temperature, which is a rough stand-in for a hot or concentrated bath, and its own entropy is counted in the energy. Bringing molecules together costs a gas's entropy here, so a barrier from the separate reactants probably grows too fast with temperature, by roughly 15 kJ/mol in 100 K, and these rates give no reliable activation energy."}, "known_errors": "These calculations missed their check against measurements, in every method. On 31 measured rates of molecules in water, ωB97M-V's barriers are 13 kJ/mol (17%) off on average, which is over a hundredfold in rate. It orders 49 of 53 clearly different pairs of molecules' rates rightly, but its differences are about as far off as the measured ones are large. Against 19 etch rates of Si, Ge and their compounds, each taken as one site's barrier, it's 27 kJ/mol (30%) off, and orders only 16 of 21 clear pairs rightly, so it doesn't predict selectivities. Its 22 activation energies are 30 kJ/mol (51%) too low on average. No molecule tested an oxidation, fluoride's attack on Si, or any bond of Si or Ge but Si–O, and nothing tested HfO₂, ZrO₂, a low-k film or any III–V compound but AlN. For Si–O bonds, ωB97M-V's barriers are 13 kJ/mol (19%) too high on average for four methylsiloxanes with H₃O⁺ and OH⁻, but 30 (30%) too low against six etch rates of silica. H₃O⁺ has to stay beside the bond, and one of its own few waters attacks, so its barrier is probably higher than in a bath. Water's own path also runs in such a bath, so a barrier above water's doesn't mean that this etchant slows the step. In our own tests, three new searches in place of the one, with an earlier and less thorough way of following them up, moved 102 barriers by 4 kJ/mol (6%) on average, 13 of them by over 10, and by at most 26. Converging and vibrating the structures again in a triple-zeta basis on every atom moved 21 smaller cases' barriers by 1.2 kJ/mol (1.4%) on average, and by at most 4. The forces leave out the grid's response. Adding it, on a finer grid, moved 34 structures' free energies by 0.3 kJ/mol on average (0.4% of a typical barrier), and by at most 3.", "separate_reactants": {"about": "The zero of every level is the cluster alone at 1 mol/L, and the etchant together with its waters at 1 mol/L, each in the continuum.", "cluster": {"centre": "Si2", "centre's_charge": 2.16, "centre's_neighbours": [{"atoms": "Si2–O1", "group": "OH, which leaves", "length_ang": 1.594, "bond_order": 0.82, "charge": -0.9, "hydrogen_bonds_accepted": 0}, {"atoms": "Si2–F3", "group": "F", "length_ang": 1.586, "bond_order": 0.66, "charge": -0.57, "hydrogen_bonds_accepted": 0, "angle_from_the_leaving_atom": 114}, {"atoms": "Si2–F4", "group": "F", "length_ang": 1.586, "bond_order": 0.66, "charge": -0.57, "hydrogen_bonds_accepted": 0, "angle_from_the_leaving_atom": 114}, {"atoms": "Si2–F5", "group": "F", "length_ang": 1.582, "bond_order": 0.66, "charge": -0.57, "hydrogen_bonds_accepted": 0, "angle_from_the_leaving_atom": 108}], "highest_filled_eV": -13.021, "lowest_empty_eV": 0.587}, "etchant_with_its_waters": {"molecules": "H₃O⁺ + 3 H₂O", "highest_filled_eV": -12.24, "imaginary_modes_counted_as_real_per_cm": ["30i"]}}, "mechanism": "associative: the centre takes a new group, and the bond breaks afterwards", "lowest_path_found": [{"point": "the reactants' complex", "molecules": "SiHOF₃ + H₃O⁺ + 3 H₂O", "energy_without_thermal_terms_by_ωB97M-V_kJ_per_mol": -28.4, "centre": "Si2", "centre's_charge": 2.14, "centre's_neighbours": [{"atoms": "Si2–O5", "group": "OH, which leaves", "length_ang": 1.58, "bond_order": 0.87, "charge": -0.92, "hydrogen_bonds_accepted": 0}, {"atoms": "Si2–F1", "group": "F", "length_ang": 1.593, "bond_order": 0.64, "charge": -0.56, "hydrogen_bonds_accepted": 1, "angle_from_the_leaving_atom": 114}, {"atoms": "Si2–F3", "group": "F", "length_ang": 1.593, "bond_order": 0.64, "charge": -0.56, "hydrogen_bonds_accepted": 1, "angle_from_the_leaving_atom": 114}, {"atoms": "Si2–F4", "group": "F", "length_ang": 1.584, "bond_order": 0.66, "charge": -0.57, "hydrogen_bonds_accepted": 0, "angle_from_the_leaving_atom": 110}]}, {"point": "saddle 1", "what": "Between the two ends of its descents, Si2–O9 forms.", "unstable_mode_per_cm": "105i", "that_mode_mostly_changes": ["Si2–O9"], "free_energy_at_25_C_kJ_per_mol": {"ωB97M-V": 52.4, "PBE0-D3(BJ)": 54.8, "r²SCAN-D4": 48.9, "LC-ωPBE-D3(BJ)": 56.4, "CCSD(T)": 59.8, "ωB97M-V in C-PCM": 65.3}, "energy_without_thermal_terms_by_ωB97M-V_kJ_per_mol": -18.4, "centre": "Si2", "centre's_charge": 2.07, "centre's_neighbours": [{"atoms": "Si2–O5", "group": "OH, which leaves", "length_ang": 1.617, "bond_order": 0.79, "charge": -0.9, "hydrogen_bonds_accepted": 0}, {"atoms": "Si2–F1", "group": "F", "length_ang": 1.623, "bond_order": 0.6, "charge": -0.6, "hydrogen_bonds_accepted": 0, "angle_from_the_leaving_atom": 98}, {"atoms": "Si2–F3", "group": "F", "length_ang": 1.601, "bond_order": 0.63, "charge": -0.58, "hydrogen_bonds_accepted": 0, "angle_from_the_leaving_atom": 121}, {"atoms": "Si2–F4", "group": "F", "length_ang": 1.602, "bond_order": 0.63, "charge": -0.58, "hydrogen_bonds_accepted": 0, "angle_from_the_leaving_atom": 120}, {"atoms": "Si2–O9", "group": "OH₂", "length_ang": 2.226, "bond_order": 0.24, "charge": -0.7, "hydrogen_bonds_accepted": 1, "angle_from_the_leaving_atom": 84}]}, {"point": "intermediate 1", "what": "an adduct", "molecules": "SiH₃O₂F₃ + H₃O⁺ + 2 H₂O", "free_energy_at_25_C_kJ_per_mol": {"ωB97M-V": 45.9, "PBE0-D3(BJ)": 48.2, "r²SCAN-D4": 43.6, "LC-ωPBE-D3(BJ)": 48.9, "CCSD(T)": 53.0, "ωB97M-V in C-PCM": 64.9}, "energy_without_thermal_terms_by_ωB97M-V_kJ_per_mol": -36.5, "centre": "Si2", "centre's_charge": 2.06, "centre's_neighbours": [{"atoms": "Si2–O5", "group": "OH, which leaves", "length_ang": 1.661, "bond_order": 0.69, "charge": -0.86, "hydrogen_bonds_accepted": 1}, {"atoms": "Si2–F1", "group": "F", "length_ang": 1.658, "bond_order": 0.57, "charge": -0.62, "hydrogen_bonds_accepted": 0, "angle_from_the_leaving_atom": 95}, {"atoms": "Si2–F3", "group": "F", "length_ang": 1.618, "bond_order": 0.61, "charge": -0.59, "hydrogen_bonds_accepted": 0, "angle_from_the_leaving_atom": 119}, {"atoms": "Si2–F4", "group": "F", "length_ang": 1.618, "bond_order": 0.61, "charge": -0.59, "hydrogen_bonds_accepted": 0, "angle_from_the_leaving_atom": 120}, {"atoms": "Si2–O9", "group": "OH₂", "length_ang": 1.874, "bond_order": 0.41, "charge": -0.7, "hydrogen_bonds_accepted": 0, "angle_from_the_leaving_atom": 89}]}, {"point": "saddle 2", "what": "Between the two ends of its descents, H11 moves from O8 to O5 and H18 moves from O9 to O6.", "unstable_mode_per_cm": "82i", "that_mode_mostly_changes": ["O5–H11", "O9–H18"], "free_energy_at_25_C_kJ_per_mol": {"ωB97M-V": 70.3, "PBE0-D3(BJ)": 66.3, "r²SCAN-D4": 60.7, "LC-ωPBE-D3(BJ)": 67.3, "CCSD(T)": 82.4, "ωB97M-V in C-PCM": 87.4}, "energy_without_thermal_terms_by_ωB97M-V_kJ_per_mol": -4.3, "centre": "Si2", "centre's_charge": 2.04, "centre's_neighbours": [{"atoms": "Si2–O5", "group": "OH, which leaves", "length_ang": 1.72, "bond_order": 0.6, "charge": -0.84, "hydrogen_bonds_accepted": 1}, {"atoms": "Si2–F1", "group": "F", "length_ang": 1.664, "bond_order": 0.57, "charge": -0.62, "hydrogen_bonds_accepted": 0, "angle_from_the_leaving_atom": 153}, {"atoms": "Si2–F3", "group": "F", "length_ang": 1.67, "bond_order": 0.56, "charge": -0.62, "hydrogen_bonds_accepted": 0, "angle_from_the_leaving_atom": 88}, {"atoms": "Si2–F4", "group": "F", "length_ang": 1.622, "bond_order": 0.59, "charge": -0.6, "hydrogen_bonds_accepted": 0, "angle_from_the_leaving_atom": 105}, {"atoms": "Si2–O9", "group": "OH", "length_ang": 1.729, "bond_order": 0.59, "charge": -0.83, "hydrogen_bonds_accepted": 1, "angle_from_the_leaving_atom": 86}], "other_changing_bonds": [{"atoms": "O5–H11", "length_ang": 1.407, "bond_order": 0.25}, {"atoms": "O6–H18", "length_ang": 1.08, "bond_order": 0.56}, {"atoms": "O8–H11", "length_ang": 1.07, "bond_order": 0.57}, {"atoms": "O9–H18", "length_ang": 1.385, "bond_order": 0.27}]}, {"point": "intermediate 2", "what": "an adduct", "molecules": "SiH₃O₂F₃ + H₃O⁺ + 2 H₂O", "free_energy_at_25_C_kJ_per_mol": {"ωB97M-V": 45.3, "PBE0-D3(BJ)": 47.6, "r²SCAN-D4": 43.0, "LC-ωPBE-D3(BJ)": 48.3, "CCSD(T)": 52.5, "ωB97M-V in C-PCM": 64.4}, "energy_without_thermal_terms_by_ωB97M-V_kJ_per_mol": -36.5, "centre": "Si2", "centre's_charge": 2.06, "centre's_neighbours": [{"atoms": "Si2–O5", "group": "OH₂, which leaves", "length_ang": 1.873, "bond_order": 0.41, "charge": -0.7, "hydrogen_bonds_accepted": 0}, {"atoms": "Si2–F1", "group": "F", "length_ang": 1.618, "bond_order": 0.61, "charge": -0.59, "hydrogen_bonds_accepted": 0, "angle_from_the_leaving_atom": 86}, {"atoms": "Si2–F3", "group": "F", "length_ang": 1.659, "bond_order": 0.57, "charge": -0.62, "hydrogen_bonds_accepted": 0, "angle_from_the_leaving_atom": 177}, {"atoms": "Si2–F4", "group": "F", "length_ang": 1.618, "bond_order": 0.61, "charge": -0.59, "hydrogen_bonds_accepted": 0, "angle_from_the_leaving_atom": 86}, {"atoms": "Si2–O7", "group": "OH", "length_ang": 1.661, "bond_order": 0.69, "charge": -0.86, "hydrogen_bonds_accepted": 1, "angle_from_the_leaving_atom": 89}]}, {"point": "saddle 3", "what": "Between the two ends of its descents, Si2–O5 breaks.", "unstable_mode_per_cm": "78i", "that_mode_mostly_changes": ["Si2–O5"], "free_energy_at_25_C_kJ_per_mol": {"ωB97M-V": 53.8, "PBE0-D3(BJ)": 55.8, "r²SCAN-D4": 50.2, "LC-ωPBE-D3(BJ)": 57.7, "CCSD(T)": 61.2, "ωB97M-V in C-PCM": 66.3}, "energy_without_thermal_terms_by_ωB97M-V_kJ_per_mol": -17.1, "centre": "Si2", "centre's_charge": 2.08, "centre's_neighbours": [{"atoms": "Si2–O5", "group": "OH₂, which leaves", "length_ang": 2.239, "bond_order": 0.23, "charge": -0.69, "hydrogen_bonds_accepted": 1}, {"atoms": "Si2–F1", "group": "F", "length_ang": 1.6, "bond_order": 0.63, "charge": -0.58, "hydrogen_bonds_accepted": 0, "angle_from_the_leaving_atom": 80}, {"atoms": "Si2–F3", "group": "F", "length_ang": 1.621, "bond_order": 0.6, "charge": -0.6, "hydrogen_bonds_accepted": 0, "angle_from_the_leaving_atom": 175}, {"atoms": "Si2–F4", "group": "F", "length_ang": 1.601, "bond_order": 0.63, "charge": -0.58, "hydrogen_bonds_accepted": 0, "angle_from_the_leaving_atom": 79}, {"atoms": "Si2–O8", "group": "OH", "length_ang": 1.617, "bond_order": 0.79, "charge": -0.9, "hydrogen_bonds_accepted": 0, "angle_from_the_leaving_atom": 86}]}, {"point": "the products' complex", "molecules": "SiHOF₃ + H₃O⁺ + 3 H₂O", "energy_without_thermal_terms_by_ωB97M-V_kJ_per_mol": -28.8, "centre": "Si2", "centre's_charge": 2.14, "centre's_neighbours": [{"atoms": "Si2–O5", "group": "OH₂, which leaves", "length_ang": 3.741, "bond_order": 0, "charge": -0.69, "hydrogen_bonds_accepted": 2}, {"atoms": "Si2–F1", "group": "F", "length_ang": 1.584, "bond_order": 0.66, "charge": -0.57, "hydrogen_bonds_accepted": 0}, {"atoms": "Si2–F3", "group": "F", "length_ang": 1.593, "bond_order": 0.64, "charge": -0.56, "hydrogen_bonds_accepted": 1}, {"atoms": "Si2–F4", "group": "F", "length_ang": 1.592, "bond_order": 0.64, "charge": -0.56, "hydrogen_bonds_accepted": 1}, {"atoms": "Si2–O7", "group": "OH", "length_ang": 1.58, "bond_order": 0.87, "charge": -0.92, "hydrogen_bonds_accepted": 0}]}], "barrier": {"range_over_the_methods_kJ_per_mol": 26.7, "that_range_as_percent_of_ωB97M-V's_barrier": 38, "by_ωB97M-V_it_runs": "from the separate reactants to saddle 2", "its_parts_by_ωB97M-V_kJ_per_mol": {"energy_in_a_vacuum": 128.1, "the_continuum": -132.5, "zero_point_energy": 13.8, "thermal_enthalpy": -8.9, "minus_T_times_entropy": 69.8}, "the_same_rise_by_the_structures'_B3LYP-D4_kJ_per_mol": 61.4}, "rates": [{"celsius": 25, "barrier_by_ωB97M-V_kJ_per_mol": 70.3, "log10_of_the_rate_per_second_with_1_mol_per_L_of_etchant": {"ωB97M-V": 0.5, "PBE0-D3(BJ)": 1.2, "r²SCAN-D4": 2.2, "LC-ωPBE-D3(BJ)": 1.0, "CCSD(T)": -1.6, "ωB97M-V in C-PCM": -2.5}, "log10_of_the_dilute_rate_constant_from_the_separate_reactants_by_ωB97M-V_L_per_mol_s": 0.5}, {"celsius": 80, "barrier_by_ωB97M-V_kJ_per_mol": 82.9, "log10_of_the_rate_per_second_with_1_mol_per_L_of_etchant": {"ωB97M-V": 0.6, "PBE0-D3(BJ)": 1.2, "r²SCAN-D4": 2.0, "LC-ωPBE-D3(BJ)": 1.1, "CCSD(T)": -1.2, "ωB97M-V in C-PCM": -1.9}}, {"celsius": 160, "barrier_by_ωB97M-V_kJ_per_mol": 101.1, "log10_of_the_rate_per_second_with_1_mol_per_L_of_etchant": {"ωB97M-V": 0.8, "PBE0-D3(BJ)": 1.2, "r²SCAN-D4": 1.9, "LC-ωPBE-D3(BJ)": 1.1, "CCSD(T)": -0.7, "ωB97M-V in C-PCM": -1.3}}], "other_saddles_or_held_points": {"about": "These are the structures' own B3LYP-D4 energies, with no thermal terms, above the reactants' complex. None is on the paths above.", "list": [{"between": ["an adduct", "an adduct"], "is_a_saddle": true, "energy_kJ_per_mol": 16.7, "changing_bonds_ang": ["O–H 1.25", "O–H 1.17"]}, {"between": ["intermediate 1", "an adduct"], "is_a_saddle": true, "energy_kJ_per_mol": 36.5, "changing_bonds_ang": ["Si–O 2.71", "O–H 1.10", "O–H 1.36"]}, {"between": ["the products' complex", "an adduct"], "is_a_saddle": true, "energy_kJ_per_mol": 36.8, "changing_bonds_ang": ["Si–O 2.40", "O–H 1.12", "O–H 1.33"]}, {"between": ["an adduct", "an adduct"], "is_a_saddle": true, "energy_kJ_per_mol": 39.9, "changing_bonds_ang": ["Si–O 2.55", "O–H 1.39", "O–H 1.08", "O–H 1.48", "O–H 1.04"]}, {"between": ["intermediate 1", "an adduct"], "is_a_saddle": true, "energy_kJ_per_mol": 45.9, "changing_bonds_ang": ["O–H 1.99"]}, {"between": ["intermediate 2", "an adduct"], "is_a_saddle": true, "energy_kJ_per_mol": 56.2, "changing_bonds_ang": ["O–H 2.84"]}, {"between": ["intermediate 1", "an adduct"], "is_a_saddle": true, "energy_kJ_per_mol": 56.4, "changing_bonds_ang": ["Si–O 1.99", "O–H 2.98"]}]}, "starts_in_the_search": 9531, "series": ["Si–OH, with OH or F on the centre, in which what changes is the number of F groups on the centre", "SiF₃–OH with each etchant"], "structures_ang": {"the separate cluster": ["O -0.261 -1.011 -0.725", "Si -0.049 0.326 0.116", "F -0.227 0.130 1.680", "F 1.379 0.985 -0.089", "F -1.134 1.374 -0.359", "H 0.292 -1.803 -0.622"], "the reactants' complex": ["F 1.549 -1.243 1.354", "Si 0.641 -0.265 2.223", "F -0.844 -0.818 2.063", "F 1.035 -0.500 3.739", "O 0.808 1.264 1.864", "O -0.490 0.154 -1.684", "O 0.694 2.235 -0.572", "O -2.587 -0.284 -0.283", "O 1.159 -1.799 -1.534", "H 0.773 1.654 0.938", "H -0.036 0.964 -1.296", "H 0.780 -2.643 -1.828", "H 0.155 -0.643 -1.612", "H 0.182 3.059 -0.642", "H 1.568 2.438 -0.947", "H -2.320 -0.604 0.595", "H -3.149 -0.986 -0.651", "H 1.412 -1.941 -0.606", "H -1.329 -0.043 -1.122"], "saddle 1": ["F -3.123 -0.535 -2.213", "Si -1.585 -0.553 -1.694", "F -1.780 0.353 -0.389", "F -0.931 0.236 -2.925", "O -1.408 -2.156 -1.570", "O 0.964 2.005 0.086", "O 0.493 -1.413 1.686", "O 0.570 0.950 2.424", "O 0.505 -0.482 -0.931", "H -0.586 -2.525 -1.216", "H 1.831 2.432 -0.023", "H 0.310 2.659 -0.213", "H 1.189 -0.772 -1.558", "H 1.274 -1.919 1.965", "H 0.578 -1.294 0.711", "H 0.701 1.455 1.549", "H -0.291 1.213 2.798", "H 0.756 0.439 -0.654", "H 0.531 -0.094 2.166"], "intermediate 1": ["F 1.840 -0.634 -3.046", "Si 1.203 -0.788 -1.523", "F 2.664 -0.818 -0.827", "F 0.459 -2.177 -1.891", "O 0.357 0.640 -1.586", "O -1.091 1.562 0.347", "O 0.882 0.948 1.966", "O -2.138 -0.836 0.514", "O 0.535 -1.059 0.207", "H 0.435 1.148 -2.410", "H -1.677 0.749 0.481", "H -0.403 1.504 1.085", "H -0.554 1.317 -0.485", "H 1.685 1.494 1.927", "H 0.729 0.768 2.909", "H -2.542 -1.163 1.335", "H -2.733 -1.112 -0.203", "H -0.455 -1.149 0.298", "H 0.803 -0.395 0.903"], "saddle 2": ["F 2.614 2.243 1.171", "Si 1.750 1.551 -0.072", "F 1.801 3.035 -0.837", "F 2.906 0.762 -0.892", "O 0.291 1.230 -0.925", "O -1.084 -0.194 1.767", "O -1.997 -1.991 0.097", "O -0.469 -0.976 -1.753", "O 1.206 0.343 1.039", "H 0.089 1.874 -1.622", "H -0.130 -0.038 -1.365", "H -1.490 -0.890 1.155", "H -1.645 0.602 1.724", "H -2.947 -1.954 -0.107", "H -1.815 -2.909 0.362", "H -1.059 -1.430 -1.064", "H 0.303 -1.549 -1.911", "H -0.096 0.059 1.414", "H 1.772 0.233 1.819"], "intermediate 2": ["F -1.204 -2.127 -1.615", "Si -1.755 -0.913 -0.698", "F -3.165 -0.794 -1.562", "F -2.534 -1.243 0.681", "O -0.189 -1.148 0.303", "O 2.138 -0.460 -0.875", "O -1.271 0.644 -1.015", "O 0.898 1.712 -0.094", "O 0.287 0.671 2.235", "H 0.678 -1.058 -0.183", "H 2.970 -0.747 -0.463", "H -0.091 -0.584 1.121", "H 1.549 1.013 -0.426", "H 2.259 -0.587 -1.831", "H -1.868 1.173 -1.568", "H 0.766 1.491 0.883", "H 0.018 1.420 -0.516", "H -0.455 1.062 2.726", "H 0.970 0.476 2.898"], "saddle 3": ["F -0.464 -2.803 -0.952", "Si 0.929 -2.021 -0.867", "F 1.898 -3.304 -0.662", "F 1.193 -1.311 0.543", "O -0.488 -0.292 -0.997", "O -0.671 1.748 2.019", "O 0.703 2.016 -0.167", "O 1.609 -1.430 -2.209", "O -2.067 -0.157 1.274", "H -0.067 0.589 -0.823", "H -0.071 1.911 1.212", "H -0.998 -0.201 -1.819", "H -1.287 0.900 1.770", "H 1.668 1.932 -0.084", "H 0.552 2.853 -0.639", "H -0.100 1.511 2.773", "H 1.253 -0.625 -2.614", "H -1.974 -0.954 1.822", "H -1.616 -0.363 0.420"], "the products' complex": ["F -3.640 0.802 1.135", "Si -2.182 0.455 0.622", "F -2.253 -0.999 -0.025", "F -1.281 0.288 1.925", "O 0.452 1.355 -1.878", "O 1.641 -0.439 -0.347", "O -1.688 1.581 -0.369", "O 0.256 -2.590 -0.257", "O 1.672 0.649 1.968", "H 0.963 2.177 -1.969", "H 1.210 0.226 -0.967", "H 0.776 0.606 2.341", "H 1.655 -0.026 0.597", "H 1.070 -1.293 -0.329", "H -0.877 1.518 -0.959", "H 0.423 -3.175 -1.014", "H -0.694 -2.387 -0.295", "H 0.258 1.064 -2.785", "H 2.239 0.188 2.607"]}, "run_times": ["search by a learned potential (OrbMol-v2) plus a model of solvation, 2 runs (13 to 19 atoms): 310 to 1,245 s each on 16 vCPUs (AMD EPYC).", "convergence of saddles, with the descents to their ends, by B3LYP-D4 in C-PCM water, in PySCF, 10 runs (19 atoms): 129 to 775 s each on 8 vCPUs (AMD EPYC, Intel Xeon).", "relaxation of the lowest candidates by B3LYP-D4 in C-PCM water, in PySCF, 4 runs (19 atoms): 186 to 334 s each on 8 vCPUs (AMD EPYC, Intel Xeon).", "vibrations by B3LYP-D4 in C-PCM water, in PySCF, 7 runs (19 atoms): 260 to 297 s each on 16 vCPUs (AMD EPYC, Intel Xeon).", "def2-TZVPD single points in PySCF, in four functionals in SMD water, and in ωB97M-V also in C-PCM and a vacuum, 15 runs (3 to 19 atoms): 18 to 457 s each on 4 vCPUs (AMD EPYC, Intel Xeon).", "search by a learned potential (OrbMol-v2) plus a model of solvation, 2 runs (3 to 6 atoms): 10 to 93 s each on 4 vCPUs (AMD EPYC).", "relaxation of the lowest candidates by B3LYP-D4 in C-PCM water, in PySCF, 3 runs (3 to 13 atoms): 16 to 107 s each on 4 vCPUs (AMD EPYC).", "vibrations by B3LYP-D4 in C-PCM water, in PySCF, 3 runs (3 to 13 atoms): 7 to 149 s each on 4 vCPUs (AMD EPYC, Intel Xeon)."]}